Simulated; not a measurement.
{"material": "Pm-3n Mo₃Ga(100) on P-31m CdAs₂O₆(10-12)", "family": "metals on semiconductors and insulators", "design": {"substrate": "CdAs2O6", "film": "Mo3Ga", "fit": 1}, "method": "One abrupt interface between two stoichiometric slabs in vacuum, at 0 K, with the film strained to the substrate. Indices are on the axes of each space group's standard setting. Each crystal was relaxed beforehand in r²SCAN+rVV10 in VASP. The learned potential PET-MAD ranked its faces and endings, and with D3 chose the arrangement, and but for magnetic metals and some other magnets set the film's thinning and inner displacements and each slab's far face, which DFT holds as they are. r²SCAN+rVV10 in our DFT code (PAW, 480 eV, dipole correction) relaxed up to 6 Å on each side of the interface, and the same atoms of each slab alone, for up to three pairs of endings. The values are those of the pair with the highest work of separation less the cost of its two cuts, which is the potential's less what the bare slabs gain in DFT. Band edges are those of the unstrained bulk crystals in HSE06, plus any spin–orbit shift from r²SCAN in VASP, lined up by the atoms' potentials in each slab's middle, and followed to the interface along any field there.", "check_against_measurements": {"summary": "The barriers were compared with published measurements on 249 pairs, whatever face was measured and with a pair's two barriers related by its measured gap, and were 0.45 eV off for electrons and 0.53 for holes (root mean square), with the largest misses on wide gaps. Their differences between two substrates under one metal beat predicting none, though for electrons only narrowly without the gaps of over 5 eV, but those between two metals on one substrate didn't: they were 0.44 eV off against 0.38, though 70% of those measured at 0.2 eV or more had the right sign. The works were compared with those of 62 pairs, mostly from liquid drops on ceramics or glass and then raised by 28% (the median by which the solid metals' calculated surface energies exceed their liquids' measured surface tensions), and were 0.76 J/m² too high on average, most of all on nitrides, SiC and diamond, and their differences were worse than predicting none (1.04 against 0.54 J/m²). The dipole is unchecked. Where two metals' barriers were calculated to differ by 0.65 eV or more, the measured difference was typically a third of that, so a ranking of metals is the calculation's, and may not hold in real contacts. The 25 electron barriers that were calculated at 0.6 eV or less, with 1.5 eV or more for holes, were 0.5 eV too low on average. About a fifth of the library was added after this comparison: most of its magnets, ordered alloys and semimetals, every crystal of over 24 atoms, and those with Pr, Nd or a noble gas. Eleven electron barriers with those metals, seven of them Cr's, were then 0.77 eV off, or 0.43 without Cr on BN, which was 2.2 eV too low. Three more were stopped unfinished.", "properties": {"electron barrier": {"bar": "missed, with an error in a change of substrate of 0.63 eV, against a bar of 0.40 and 1.31 for predicting no change", "least_change_taken_as_resolved": "0.65 eV"}, "hole barrier": {"bar": "missed, with an error in a change of substrate of 0.80 eV, against a bar of 0.40 and 1.71 for predicting no change", "least_change_taken_as_resolved": "0.8 eV"}}, "failed": {"a barrier's change between two metals on one substrate": "an error of 0.44 eV, against a bar of 0.40 and 0.38 for predicting no change", "work of separation": "an error in a change of 1.04 J/m², against a bar of 0.45 and 0.54 for predicting no change"}}, "known_limit": "Against measurements of liquid metals on crystals with a gap, this method's works of separation did worse than predicting no change. They are those of ideal, clean faces, and can be many times the measured ones, above all on diamond, SiC and nitrides.", "warnings": ["Nothing tests how far the two crystals would react in time, or whether this interface could be grown. Other faces, endings or oxygen contents can give very different values."], "caution": "Some of these results are doubtful; see the notes after them.", "substrate": {"formula": "CdAs2O6", "space_group": "P-31m", "lattice_lengths_A": [4.844, 4.844, 4.877], "face": "(10-12)", "cells_in_the_ending": 1, "outer_planes_before_relaxing": "AsO, O at 0.5 Å, CdO₂ at 0.9 Å, AsO at 1.5 Å", "on_the_relaxed_bare_face": "each element's outermost atom lies at a depth of 0.0 Å for O, 0.7 Å for As and 1.0 Å for Cd", "hse06_gap_eV": 4.22, "r2scan_rvv10_gap_without_spin_orbit_coupling_eV": 3.05, "spin_orbit_coupling_included": true, "bare_ionisation_energy_eV": 9.17, "bare_electron_affinity_eV": 4.95}, "film": {"formula": "Mo3Ga", "space_group": "Pm-3n", "lattice_lengths_A": [4.935, 4.935, 4.935], "face": "(100)", "cells_in_the_ending": 1, "outer_planes_before_relaxing": "Mo, Mo₂Ga at 1.2 Å, Mo at 2.5 Å", "on_the_relaxed_bare_face": "each element's outermost atom lies at a depth of 0.0 Å for Mo and 0.9 Å for Ga", "note": "The lattice lengths are the unstrained crystal's, and the bare levels the strained film's.", "bare_work_function_eV": 4.2}, "fit": "2 cells of Mo₃Ga(100) on 1 of CdAs₂O₆(10-12), with [010] along [1-210], in 47.0 Å² and 121 atoms; the film is strained by −1.7% and −1.8% in the plane and +1.0% along its normal", "values": {"electron_barrier_eV": 0.45, "hole_barrier_eV": 3.77, "work_of_separation_J_per_m2": 3.0, "shortest_distance_across_A": 2.03, "interface_dipole_eV": -1.2}, "standard_errors": {"electron_barrier_eV": 0.2, "hole_barrier_eV": 0.2, "interface_dipole_eV": 0.2}, "definitions": {"electron_barrier_eV": "The substrate's conduction edge less the Fermi level.", "hole_barrier_eV": "The Fermi level less the substrate's valence edge.", "work_of_separation_J_per_m2": "The energy to part the interface into two relaxed slabs, with the film still strained.", "shortest_distance_across_A": "The shortest distance between an atom of the substrate and one of the film.", "interface_dipole_eV": "How far joining raises the film's levels against the substrate's, from where a common vacuum level puts them.", "standard_errors": "Rough allowances for tied endings, a field in a slab, charge in r²SCAN's bands or a semimetal's gap on the k-mesh. They aren't statistical, and leave out the method's own error."}, "search": ["the learned potential PET-MAD, with D3's dispersion, relaxed 32 placings of 2 pairs of endings, and has a work of separation of 2.92 J/m² for this one", "CdAs₂O₆ ends, before relaxing and in one cell of its face, in AsO, O at 0.5 Å, CdO₂ at 0.9 Å, AsO at 1.5 Å", "Mo₃Ga ends, before relaxing and in one cell of its face, in Mo, Mo₂Ga at 1.2 Å, Mo at 2.5 Å"], "other_endings": ["in the same DFT with Mo₃Ga ending in Mo₂Ga, Mo at 1.2 Å, Mo₂Ga at 2.5 Å, which ranks 1.09 J/m² behind: electron barrier 0.42 eV, hole barrier 3.80 eV, dipole −0.60 eV and work of separation 1.94 J/m², with a bare work function of 4.77 eV for Mo₃Ga and Ga–O nearest across (its joined cell's furthest atom, of O, moved 0.55 Å; less sure, for charge in r²SCAN's own bands and the start of a reaction or of mixing)"], "bonding": "shortest distance across 2.03 Å (Mo–O, the film's atom first); contacts within 1.17 times their covalent radii and 0.7 Å of both atoms' shortest: Mo–O 12.8 per nm² at 2.03–2.39 Å, Mo–As 2.1 per nm² at 2.61 Å, Mo–Cd 4.3 per nm² at 2.98–3.10 Å", "structure": {"cell_A": [[4.844, 0.0, 0.0], [0.0, 9.705, 0.0], [0.0, 0.0, 44.8]], "symbols": "O As O O Cd O O As O O As O O Cd O O As O O As O O Cd O O As O O As O O Cd O O As O O As O O Cd O O As O O As O O Cd O O As O O As O O Cd O O As O O As O O Cd O O As O O As O O Cd O O As O Mo Mo Ga Mo Mo Mo Ga Mo Mo Mo Ga Mo Mo Mo Ga Mo Mo Mo Ga Mo Mo Mo Ga Mo Mo Mo Ga Mo Mo Mo Ga Mo Mo Mo Ga Mo Mo Mo Ga Mo", "substrate_atoms": 81, "positions_from_the_learned_potential_A": [[0.5, 5.21, 7.01], [0.31, 3.6, 7.7], [4.35, 2.3, 7.02], [3.32, 6.84, 7.73], [4.79, 0.38, 8.05], [1.75, 3.0, 8.25], [0.88, 7.8, 8.21], [4.8, 6.2, 8.52], [4.26, 4.43, 8.99], [2.99, 9.19, 9.05], [2.41, 7.42, 9.18], [1.48, 5.88, 9.5], [0.92, 0.79, 9.97], [2.41, 3.83, 10.13], [3.92, 6.79, 10.04], [3.36, 1.66, 10.47], [2.44, 0.09, 10.72], [1.81, 8.1, 10.81], [0.62, 3.01, 11.3], [0.01, 1.29, 11.47], [3.95, 9.41, 11.69], [3.34, 4.39, 12.07], [0.0, 7.33, 12.09], [1.53, 0.62, 12.24], [0.91, 5.28, 12.59], [4.84, 3.71, 12.86], [4.24, 1.99, 13.04], [3.02, 6.64, 13.38], [2.42, 4.92, 13.56], [1.51, 3.35, 13.83], [0.91, 8.0, 14.17], [2.42, 1.28, 14.27], [3.93, 4.25, 14.36], [3.33, 8.91, 14.7], [2.42, 7.34, 14.97], [1.82, 5.61, 15.15], [0.6, 0.56, 15.49], [0.0, 8.55, 15.67], [3.93, 6.98, 15.94], [3.33, 1.93, 16.28], [4.84, 4.9, 16.37], [1.51, 7.88, 16.47], [0.91, 2.83, 16.81], [4.84, 1.26, 17.08], [4.24, 9.24, 17.26], [3.02, 4.19, 17.6], [2.42, 2.47, 17.78], [1.51, 0.9, 18.05], [0.91, 5.55, 18.39], [2.42, 8.53, 18.48], [3.93, 1.8, 18.58], [3.33, 6.46, 18.92], [2.42, 4.89, 19.19], [1.82, 3.16, 19.37], [0.6, 7.82, 19.71], [0.0, 6.09, 19.89], [3.93, 4.52, 20.16], [3.34, 9.19, 20.51], [4.83, 2.44, 20.5], [1.51, 5.43, 20.7], [0.92, 0.38, 21.03], [0.01, 8.52, 21.28], [4.25, 6.8, 21.49], [3.02, 1.73, 21.83], [2.43, 9.69, 22.0], [1.53, 8.14, 22.24], [0.78, 3.02, 22.61], [2.48, 6.14, 22.66], [3.95, 9.07, 22.81], [3.25, 4.0, 23.09], [2.32, 2.4, 23.34], [1.77, 0.69, 23.58], [0.69, 5.28, 23.85], [4.74, 3.67, 24.07], [3.78, 2.09, 24.49], [3.98, 6.99, 25.01], [0.07, 9.56, 24.91], [1.43, 2.94, 24.88], [1.6, 7.59, 24.87], [0.66, 6.22, 25.42], [3.91, 4.3, 25.58], [3.96, 5.17, 37.44], [1.57, 5.17, 37.44], [0.34, 2.74, 37.79], [2.76, 2.74, 36.54], [0.35, 3.94, 35.19], [0.35, 1.55, 35.19], [2.77, 5.17, 35.11], [2.77, 2.75, 33.97], [3.98, 5.17, 32.71], [1.56, 5.17, 32.71], [0.35, 2.75, 32.71], [2.77, 2.75, 31.48], [0.35, 3.96, 30.2], [0.36, 1.54, 30.23], [2.78, 5.16, 30.23], [2.79, 2.75, 28.94], [3.91, 5.09, 27.66], [1.53, 5.25, 27.78], [0.42, 2.71, 27.72], [2.83, 2.83, 26.46], [3.96, 0.31, 37.44], [1.57, 0.32, 37.44], [0.34, 7.6, 37.79], [2.76, 7.6, 36.54], [0.35, 8.8, 35.19], [0.35, 6.4, 35.19], [2.77, 0.32, 35.11], [2.77, 7.6, 33.97], [3.98, 0.32, 32.71], [1.56, 0.32, 32.71], [0.35, 7.6, 32.71], [2.76, 7.59, 31.49], [0.36, 8.82, 30.26], [0.35, 6.38, 30.25], [2.79, 0.32, 30.25], [2.78, 7.57, 28.99], [3.94, 0.3, 27.72], [1.56, 0.3, 27.83], [0.37, 7.64, 27.84], [2.87, 7.75, 26.5]], "relaxed_positions_A": [[0.5, 5.21, 7.01], [0.31, 3.6, 7.7], [4.35, 2.3, 7.02], [3.32, 6.84, 7.73], [4.79, 0.38, 8.05], [1.75, 3.0, 8.25], [0.88, 7.8, 8.21], [4.8, 6.2, 8.52], [4.26, 4.43, 8.99], [2.99, 9.19, 9.05], [2.41, 7.42, 9.18], [1.48, 5.88, 9.5], [0.92, 0.79, 9.97], [2.41, 3.83, 10.13], [3.92, 6.79, 10.04], [3.36, 1.66, 10.47], [2.44, 0.09, 10.72], [1.81, 8.1, 10.81], [0.62, 3.01, 11.3], [0.01, 1.29, 11.47], [3.95, 9.41, 11.69], [3.34, 4.39, 12.07], [0.0, 7.33, 12.09], [1.53, 0.62, 12.24], [0.91, 5.28, 12.59], [4.84, 3.71, 12.86], [4.24, 1.99, 13.04], [3.02, 6.64, 13.38], [2.42, 4.92, 13.56], [1.51, 3.35, 13.83], [0.91, 8.0, 14.17], [2.42, 1.28, 14.27], [3.93, 4.25, 14.36], [3.33, 8.91, 14.7], [2.42, 7.34, 14.97], [1.82, 5.61, 15.15], [0.6, 0.56, 15.49], [0.0, 8.55, 15.67], [3.93, 6.98, 15.94], [3.33, 1.93, 16.28], [4.84, 4.9, 16.37], [1.51, 7.88, 16.47], [0.91, 2.83, 16.81], [4.84, 1.26, 17.08], [4.24, 9.24, 17.26], [3.02, 4.19, 17.6], [2.42, 2.47, 17.78], [1.51, 0.9, 18.05], [0.91, 5.55, 18.39], [2.42, 8.53, 18.48], [3.93, 1.8, 18.58], [3.33, 6.46, 18.92], [2.42, 4.89, 19.19], [1.82, 3.16, 19.37], [0.6, 7.82, 19.71], [0.0, 6.09, 19.89], [3.93, 4.52, 20.16], [3.34, 9.2, 20.49], [4.82, 2.44, 20.55], [1.52, 5.43, 20.69], [0.91, 0.38, 21.0], [-0.0, 8.53, 21.28], [4.24, 6.81, 21.47], [2.99, 1.74, 21.81], [2.42, 9.71, 21.99], [1.52, 8.15, 22.2], [0.77, 3.02, 22.6], [2.55, 6.2, 22.79], [3.94, 9.07, 22.79], [3.24, 4.0, 23.05], [2.31, 2.42, 23.33], [1.78, 0.68, 23.57], [0.66, 5.26, 23.81], [4.71, 3.66, 24.07], [3.77, 2.09, 24.46], [4.08, 7.05, 25.03], [0.16, 9.58, 24.99], [1.42, 2.94, 24.86], [1.72, 7.44, 24.74], [0.7, 6.18, 25.38], [3.86, 4.34, 25.53], [3.95, 5.18, 37.44], [1.56, 5.19, 37.43], [0.32, 2.76, 37.79], [2.75, 2.76, 36.54], [0.33, 3.96, 35.19], [0.33, 1.56, 35.19], [2.75, 5.18, 35.11], [2.75, 2.76, 33.96], [3.96, 5.19, 32.71], [1.54, 5.19, 32.71], [0.33, 2.76, 32.71], [2.75, 2.76, 31.46], [0.34, 3.97, 30.21], [0.34, 1.56, 30.21], [2.76, 5.18, 30.22], [2.78, 2.77, 28.96], [3.93, 5.11, 27.69], [1.52, 5.28, 27.7], [0.39, 2.73, 27.69], [2.79, 2.85, 26.5], [3.95, 0.33, 37.44], [1.56, 0.33, 37.43], [0.32, 7.61, 37.79], [2.75, 7.61, 36.54], [0.33, 8.81, 35.19], [0.33, 6.41, 35.19], [2.75, 0.33, 35.11], [2.75, 7.61, 33.96], [3.96, 0.33, 32.71], [1.54, 0.33, 32.71], [0.33, 7.61, 32.71], [2.75, 7.61, 31.47], [0.33, 8.83, 30.24], [0.33, 6.4, 30.23], [2.76, 0.34, 30.22], [2.78, 7.61, 29.0], [3.94, 0.32, 27.73], [1.52, 0.31, 27.74], [0.34, 7.66, 27.8], [2.82, 7.61, 26.51]], "largest_force_eV_per_A": 0.172}, "notes_on_the_results": {"warnings": ["The Fermi level has reached r²SCAN's own conduction band, whose carriers hold it back, so the barriers are less sure. The edges are read just behind the relaxed atoms.", "The crystals have begun to react or mix, and the values include that. These atoms have lost at least half of their shortest bonds to their own crystal, and are bonded to the other: 1 O of CdAs₂O₆ (from As to Mo)."]}, "run_times": ["structure search with the learned potential PET-MAD and D3 (121 atoms): 378 s on 16 vCPUs (Intel Xeon).", "r²SCAN+rVV10 potentials and edges of a bulk crystal in our DFT code (9 atoms): 6 s on 16 vCPUs (AMD EPYC).", "HSE06 band edges of a bulk crystal in our DFT code (9 atoms): 12 s on 16 vCPUs (AMD EPYC).", "r²SCAN+rVV10 relaxation of a slab in our DFT code, 5 runs (40 to 121 atoms): 120 to 1,222 s each on 16 vCPUs (Intel Xeon).", "r²SCAN+rVV10 single point of a slab in our DFT code, 5 runs (40 to 121 atoms): 78 to 585 s each on 16 vCPUs (Intel Xeon)."]}